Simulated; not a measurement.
{"reaction": "CH3CH2SH + Si(O)(OSiH3)3 → CH2CH2SH + Si(OH)(OSiH3)3", "site": "Si(O)(OSiH3)3 stands for a non-bridging oxygen, which is an Si–O radical. The surface is silica.", "what": "Abstraction. It breaks C–H, and makes O–H.", "about": "In area-selective deposition, unwanted growth often starts at a few sites or flaws of the surface that should stay bare. This is one first reaction at such a site, of a precursor, a fragment of one, an inhibitor, a co-reactant or a by-product. The second reactant is a small molecule that stands for one site of a surface, and its other groups only cap the bonds that would go on into the solid. It's free in the gas, so it lacks the solid's stiffness, crowding and neighbouring sites, and a cap that bends round and binds can set a value or a trend. Each molecule is taken as a monomer, though some dimerise, as many of Al's do. The entropies and rates are those of two free molecules, so they don't give a chance of sticking to a surface. The reaction was listed by rule, so the same pair may react faster in another way, and its molecules may never have been made. A complex may be held by a cap, and needn't be the lowest. Formulas show which atoms were joined at the start, and no multiple bonds.", "method": {"program": "PySCF 2.15.1, in Gaussian basis sets with density fitting. Elements beyond Kr have scalar-relativistic core potentials, and lighter ones no relativity.", "search": "The learned potential OrbMol-v2 searched each molecule's shapes, conformers and spins. It sought the path from random guesses with the bonds half made, and by drawing the free molecules together, and followed each saddle down on both sides. Isomers of one complex are taken to interconvert freely.", "structures": "The lowest few forms of each molecule and the lowest path's saddles were relaxed in ωB97X-D3(BJ), in def2-TZVP with def2-SVP on C and H. So were that path's intermediates, and the reactants' complex and the deepest one where the potential binds them by over 34 kJ/mol, in one whole spin. That functional also gave the harmonic vibrations (by finite differences), the dipoles, the Mayer bond orders and the Hirshfeld charges, whose free atoms are spherical, spin-restricted Hartree–Fock ones.", "energies": "Single points on those structures in def2-TZVPD, with no counterpoise correction. ωB97M-V is the main method, and each molecule has the spin that is lowest in it. Open shells are unrestricted, and so is a singlet saddle, pair's complex or molecule with a partly filled d shell, where ωB97X-D3(BJ) finds that lower. Those states were tested for stability only in that functional, from which the others start. The d⁰ molecules of Cr, Ru and Os were tested too, unless a doubt says otherwise, but are taken as open shells only where all four functionals prefer that by 8 kJ/mol or more, since exact exchange favours it. Other singlet molecules are restricted and untested. r²SCAN has no exact exchange, and usually puts barriers too low. Spin–orbit coupling is left out, but for the levels of free O, OH and halogen atoms, which are from separate first-order PBE0 runs in our DFT code.", "CCSD(T)": "On restricted Hartree–Fock orbitals with a frozen core, in def2-TZVPP, plus MP2's change on going to def2-QZVPP. It isn't extrapolated to a complete basis. Transition metals' outer s and p shells, and the d shells of Ga to Br and In to I, are correlated in these valence bases with no counterpoise correction, which overbinds their saddles and complexes (by up to 26 kJ/mol, or 39%, in a few tests in MP2).", "thermal_terms": "Ideal gases at 1 bar, of rigid rotors with unscaled harmonic vibrations, each in one conformer. The entropy of modes under about 100 cm⁻¹ is damped by Grimme's formula. All the methods share these terms.", "rates": "Transition-state theory from the free reactants over each saddle, with Eckart's tunnelling. That is in series with their meeting, as hard spheres 5 Å across, and with the products' parting, by detailed balance with such a meeting (or for a single product, with its falling apart at kT/h). They're forward rates, in the limit of high pressure, with any complex in a steady state. An error of 10 kJ/mol changes one eightfold at 300 °C. The shared entropies' error can be tenfold too, and isn't in the spread."}, "known_errors": ["Against measurements on small molecules, ωB97M-V missed three of our five marks. Its reaction enthalpies are off by 7 kJ/mol on average (8%) in 27 cases with no transition metal, which passed, and by 20 (24%) in 14 with one, which missed. Its 16 rates of abstraction are off threefold on average, which passed. Its 12 other rates are off twentyfold, and their changes between like cases by 106%, which missed. The worst are its only two of transition metals: Ti(NMe2)4 with NH3 is ten million times too slow, for no known reason, and Fe(CO)4 with H2, which changes spin, 20,000 times too fast. Its 20 activation energies are off by 7 kJ/mol (42%), which missed. In that order CCSD(T), which lacks that Ti case, is off by 6%, 16%, elevenfold, eightfold and 21%. Four more cases have no calculated rate. Nearly all the rates are of silanes and germanes, and none is of Mo, W, Ru, Rh or Ir, nor of an exchange between centres, a silylation, an addition to an oxo or a transfer of O.", "In 47 random cases with a rate, most of them small, a separate search from other random starts gave one over ten times higher in 1 (2%), by 300,000 times, and over ten times lower in 2.", "DFT refines only the potential's lowest saddle for a stage, unless that fails. ", "No site's model was checked against a measurement on a surface. So a small difference between two sites may be chance."], "molecules": {"CH3CH2SH": {"spin": "singlet", "reacting_bonds": ["C–H 1.10 Å, order 0.97"], "charges_e": ["C -0.12"], "dipole_D": 1.69, "symmetry_number": 1}, "Si(O)(OSiH3)3": {"spin": "doublet", "dipole_D": 1.33, "symmetry_number": 1}, "CH2CH2SH": {"spin": "doublet", "dipole_D": 1.39, "symmetry_number": 1}, "Si(OH)(OSiH3)3": {"spin": "singlet", "reacting_bonds": ["O–H 0.96 Å, order 0.93"], "charges_e": ["O -0.31"], "dipole_D": 0.85, "symmetry_number": 1}}, "reaction_enthalpy_at_298_K_kJ_mol": {"ωB97M-V": -86.9, "PW6B95-D3(BJ)": -84.1, "PBE0-D3(BJ)": -88.2, "r²SCAN-D4": -91.9, "CCSD(T)": -95.0, "range": "10.9 kJ/mol, 12% of their mean size", "signs": "agree"}, "of_which_zero_point_kJ_mol": -7.5, "reaction_entropy_at_298_K_J_mol_K": -0.5, "ωB97M-V_reaction_free_energy_at_1_bar_kJ_mol": {"100 °C": -87.1, "200 °C": -87.8, "300 °C": -88.9, "400 °C": -90.1}, "paths": [{"whole_spin": "doublet", "tries": 224, "path": "The lowest found. A lower one may exist.", "stages": [{"saddle_between": "the reactants' complex and the products' complex, by descents on the potential, whose saddle is like this one", "imaginary_mode_cm-1": "406i", "enthalpy_over_the_free_reactants_at_298_K_kJ_mol": {"ωB97M-V": -16.8, "PW6B95-D3(BJ)": -26.2, "PBE0-D3(BJ)": -29.2, "r²SCAN-D4": -36.8, "range": "20.0 kJ/mol, 73% of their mean size", "signs": "agree"}, "of_which_zero_point_kJ_mol": -3.5, "entropy_at_298_K_J_mol_K": -211.1, "parting": ["C–H 1.17 Å, order 0.80"], "forming": ["O–H 1.47 Å, order 0.20"], "charge_on_the_first_reactants_atoms_e": 0.14, "spin_on_them": 0.29, "structure_Å": "C 0.00 0.00 0.00; H -0.62 -0.90 0.13; H -0.57 0.81 -0.47; H 0.79 -0.33 -0.79; C 0.70 0.43 1.27; H 1.30 1.33 1.11; H -0.04 0.66 2.05; S 1.74 -0.87 1.99; H 2.35 -1.23 0.84; O 1.99 -0.59 -1.61; Si 2.72 0.88 -1.76; O 3.37 1.41 -0.37; Si 4.67 1.08 0.59; H 4.36 1.55 1.95; H 5.85 1.80 0.06; H 4.94 -0.38 0.59; O 3.89 0.64 -2.85; Si 4.03 -0.07 -4.33; H 4.38 -1.50 -4.18; H 2.76 0.06 -5.08; H 5.12 0.64 -5.06; O 1.66 2.01 -2.24; Si 1.26 3.52 -1.73; H 0.60 3.45 -0.40; H 0.32 4.09 -2.72; H 2.47 4.37 -1.63"}], "lowest_complexes_found": [{"what": "the products' complex", "enthalpy_over_the_free_reactants_at_298_K_kJ_mol": {"ωB97M-V": -114.4, "PW6B95-D3(BJ)": -113.1, "PBE0-D3(BJ)": -118.7, "r²SCAN-D4": -120.3, "range": "7.2 kJ/mol, 6% of their mean size", "signs": "agree"}, "entropy_at_298_K_J_mol_K": -186.0, "parting": ["C–H 3.10 Å, order 0.00"], "forming": ["O–H 0.97 Å, order 0.89"], "charge_on_the_first_reactants_atoms_e": 0.26, "spin_on_them": 0.99}, {"what": "the reactants' complex", "enthalpy_over_the_free_reactants_at_298_K_kJ_mol": {"ωB97M-V": -67.4, "PW6B95-D3(BJ)": -73.7, "PBE0-D3(BJ)": -76.5, "r²SCAN-D4": -84.0, "range": "16.6 kJ/mol, 22% of their mean size", "signs": "agree"}, "entropy_at_298_K_J_mol_K": -204.5, "parting": ["C–H 1.10 Å, order 0.97"], "forming": ["O–H 3.07 Å, order 0.00"], "other_bonds_between_the_two": ["S–O 2.23 Å, order 0.43"], "charge_on_the_first_reactants_atoms_e": 0.4, "spin_on_them": 0.5}]}], "rates": {"°C": [100, 200, 300, 400], "log10_rate_constant_cm3_per_molecule_and_s": {"ωB97M-V": [-15.1, -15.5, -15.7, -15.8], "PW6B95-D3(BJ)": [-13.8, -14.5, -14.8, -15.1], "PBE0-D3(BJ)": [-13.4, -14.1, -14.6, -14.8], "r²SCAN-D4": [-12.3, -13.3, -13.9, -14.2], "range": [2.8, 2.2, 1.8, 1.6]}, "ωB97M-V_log10_chance_per_collision": [-5.7, -6.1, -6.3, -6.4], "ωB97M-V_limited_at_300_°C_by": "a saddle", "ωB97M-V_tunnelling_factor_at_the_highest_saddle": [1.0, 1.0, 1.0, 1.0]}, "doubts": ["Some of these results are doubtful; see the notes after them."], "notes_on_the_results": {"doubts": ["Its highest saddle lies below the free reactants in electronic energy, where transition-state theory overstates the rate. No barrier was sought on the way into the complex before it."]}, "run_times": ["search over shapes, conformers and spins, with the learned potential OrbMol-v2, 4 runs (8 to 18 atoms): 21 to 70 s each on 4 vCPUs (AMD EPYC, Intel Xeon).", "ωB97X-D3(BJ) relaxations and vibrations, and single points in four functionals, in PySCF, 2 runs (8 to 9 atoms): 120 to 141 s each on 4 vCPUs (AMD EPYC).", "ωB97X-D3(BJ) relaxations and vibrations, and single points in four functionals, in PySCF, 2 runs (17 to 18 atoms): 841 to 2,027 s each on 16 vCPUs (AMD EPYC, Intel Xeon).", "search for a reaction's path, with the learned potential OrbMol-v2, 2 runs (26 atoms): 863 to 899 s each on 16 vCPUs (AMD EPYC).", "ωB97X-D3(BJ) saddle search and vibrations, and single points in four functionals, in PySCF (26 atoms): 4,434 s on 16 vCPUs (AMD EPYC).", "ωB97X-D3(BJ) relaxation of a complex, its vibrations, and single points in four functionals, in PySCF, 2 runs (26 atoms): 6,408 to 6,576 s each on 16 vCPUs (AMD EPYC).", "CCSD(T) in a triple-zeta basis, and MP2 in that and a quadruple-zeta one, in PySCF (9 atoms): 85 s on 4 vCPUs (AMD EPYC).", "CCSD(T) in a triple-zeta basis, and MP2 in that and a quadruple-zeta one, in PySCF, 2 runs (17 to 18 atoms): 2,773 to 15,304 s each on 32 vCPUs (AMD EPYC, Intel Xeon).", "CCSD(T) in a triple-zeta basis, and MP2 in that and a quadruple-zeta one, in PySCF (8 atoms): 379 s on 8 vCPUs (Intel Xeon)."]}